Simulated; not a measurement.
{"property": "energy of slip along a plane", "host": "InP", "host_structure": "zinc-blende", "slip": "slip by 1/2[1 -1 0] on (1 1 1), in the shuffle set", "condition": "2×10²⁰ free electrons per cm³", "series": ["The slip by 1/2[1 -1 0] on (1 1 1), in the shuffle set in zinc-blende InP, by free carriers"], "definition": "It's the generalised stacking-fault energy: the excess over the perfect crystal, for each unit of area, as the crystal above a plane slips on that below. Its highest value is the unstable fault energy, and isn't a dislocation's Peierls barrier. On the straight path the atoms and the cell relax only along the normal. Its second half mirrors its first. On the free path they also relax sideways, at right angles to the vector. No atom relaxes along the vector, and the plane keeps its smallest cell, so a lower route may exist. The carriers have a uniform background of opposite charge in place of dopants, in the neutral crystal's lattice. The smearing weakens their binding, and a deep level can draw only on the carriers of this short cell.", "method": "r²SCAN, with plane waves and PAW, in a leaning periodic cell of 12 atoms with no vacuum, and one slip plane in its 20 Å. The learned potential PET-MAD mapped 165 shifts, up to 1.5 Å to either side of the straight path, in the unstrained neutral crystal. Its lowest route gave the free path's starts. The plane waves faded out smoothly about a cutoff of 360 eV, with Gaussian smearing of 0.1 eV, and energies are taken to zero width. It was relaxed on 9×9×1 (generalised) k-points, and its energy is on 20×20×2 (generalised). The DFT code's search for lower electronic states ran on each final structure, and included magnetic ones. HSE06, PBEsol and LDA repeated the highest points as single points on r²SCAN's structures, at 300, 300 and 300 eV. The structures were scaled by 0.995 for PBEsol and 0.987 for LDA, which brings the pure host to that functional's own volume. HSE06 took the coarser mesh, and its energies add r²SCAN's change from that to the finer one. There is no spin–orbit coupling, and no vibration or temperature. Neighbours are listed out to 3.12 Å, or to 1.22 times the nearest one's distance if that is more.", "known_errors": "The energy of slip hasn't been checked against measurements. Cells half as long again moved six curves' tops by 0.3% on average. A search on a wider grid, with about four times the points, found no lower unbroken path for any of 20 curves drawn at random. The effect of strain or of carriers hasn't been checked against measurements.", "geometry_r2SCAN": {"vector_in_the_printed_cells_ang": [2.088, -3.617, 0.0], "its_length_ang": 4.177, "gap_between_the_atomic_planes_ang": 2.558}, "straight_path": {"highest_energy_mJ_per_m2": {"r2SCAN": 978, "HSE06": 1027, "PBEsol": 864, "LDA": 893}, "agreement": "The methods agree on the sign. They span 163, or 17% of their mean size.", "its_share_of_the_vector": 0.5, "steepest_slope_r2SCAN_GPa": 7.8, "curve_r2SCAN": {"share_of_the_vector": [0.062, 0.125, 0.188, 0.25, 0.312, 0.375, 0.438, 0.5], "energy_mJ_per_m2": [22.5, 90.1, 203, 358, 549, 750, 913, 978], "restoring_stress_GPa": [1.72, 3.46, 5.17, 6.73, 7.72, 7.34, 4.75, 0.0], "expansion_along_the_normal_ang": [-0.01, -0.01, -0.02, -0.03, -0.03, -0.03, -0.02, -0.02], "shortest_distance_across_the_plane_ang": ["In–P 2.56", "In–P 2.58", "In–P 2.60", "In–P 2.65", "In–P 2.72", "In–P 2.82", "In–P 2.95", "In–P 3.11"]}, "at_the_highest_point_r2SCAN": {"on_the_coarser_mesh_mJ_per_m2": 966, "nearest_inequivalent_atoms": [{"element": "In", "height_ang": -4.65, "neighbours_ang": "4 P at 2.562", "bader_charge_e": 0.95}, {"element": "P", "height_ang": -2.08, "neighbours_ang": "1 In at 2.563, 3 In at 2.585", "bader_charge_e": -0.92}, {"element": "In", "height_ang": -1.15, "neighbours_ang": "3 P at 2.585, 2 P at 3.111", "bader_charge_e": 1.0}, {"element": "P", "height_ang": 1.15, "neighbours_ang": "3 In at 2.605, 2 In at 3.111", "bader_charge_e": -1.03}, {"element": "In", "height_ang": 2.14, "neighbours_ang": "1 P at 2.567, 3 P at 2.605", "bader_charge_e": 0.93}, {"element": "P", "height_ang": 4.71, "neighbours_ang": "3 In at 2.555, 1 In at 2.567", "bader_charge_e": -0.97}], "cell_ang": [[4.177, 0.0, 0.0], [2.088, 3.617, 0.0], [-1.044, 1.809, 20.441]], "atoms_ang": ["P 2.088 3.617 1.292", "In 2.088 1.206 2.145", "P 2.088 1.206 4.702", "In 4.177 2.411 5.563", "P 4.177 2.411 8.127", "In 2.088 3.617 9.058", "P 3.133 1.809 11.364", "In 1.044 3.014 12.349", "P 1.044 3.014 14.916", "In 3.133 4.220 15.760", "P 3.133 4.220 18.324", "In 3.133 1.809 19.174"]}}, "free_path": {"highest_energy_mJ_per_m2": {"r2SCAN": 856, "HSE06": 911, "PBEsol": 747, "LDA": 771}, "agreement": "The methods agree on the sign. They span 164, or 20% of their mean size.", "its_share_of_the_vector": 0.5, "curve_r2SCAN": {"share_of_the_vector": [0.062, 0.125, 0.188, 0.25, 0.312, 0.375, 0.438, 0.5, 0.562, 0.625, 0.688, 0.75, 0.812, 0.875, 0.938], "energy_mJ_per_m2": [22.5, 89.3, 199, 345, 515, 681, 808, 856, 808, 681, 515, 345, 199, 89.3, 22.5], "restoring_stress_GPa": [1.72, 3.4, 4.95, 6.16, 6.61, 5.92, 3.56, 0.0, -3.57, -5.9, -6.61, -6.16, -4.95, -3.4, -1.72], "expansion_along_the_normal_ang": [-0.01, -0.01, -0.02, -0.05, -0.07, -0.1, -0.13, -0.14, -0.13, -0.1, -0.07, -0.05, -0.02, -0.01, -0.01], "move_to_the_side_ang": [-0.02, -0.05, -0.11, -0.21, -0.34, -0.47, -0.6, -0.66, -0.6, -0.49, -0.34, -0.21, -0.11, -0.05, -0.02], "shortest_distance_across_the_plane_ang": ["In–P 2.56", "In–P 2.58", "In–P 2.60", "In–P 2.64", "In–P 2.70", "In–P 2.79", "In–P 2.91", "In–P 3.07", "In–P 2.92", "In–P 2.79", "In–P 2.70", "In–P 2.64", "In–P 2.60", "In–P 2.58", "In–P 2.56"]}, "at_the_highest_point_r2SCAN": {"on_the_coarser_mesh_mJ_per_m2": 844, "nearest_inequivalent_atoms": [{"element": "In", "height_ang": -4.57, "neighbours_ang": "3 P at 2.559, 1 P at 2.565", "bader_charge_e": 0.96}, {"element": "P", "height_ang": -2.01, "neighbours_ang": "1 In at 2.544, 1 In at 2.558, 2 In at 2.598", "bader_charge_e": -0.93}, {"element": "In", "height_ang": -1.1, "neighbours_ang": "1 P at 2.544, 2 P at 2.598, 2 P at 3.072", "bader_charge_e": 1.01}, {"element": "P", "height_ang": 1.1, "neighbours_ang": "1 In at 2.565, 2 In at 2.633, 2 In at 3.072", "bader_charge_e": -1.06}, {"element": "In", "height_ang": 2.1, "neighbours_ang": "2 P at 2.564, 2 P at 2.633", "bader_charge_e": 0.94}, {"element": "P", "height_ang": 4.66, "neighbours_ang": "3 In at 2.556, 1 In at 2.564", "bader_charge_e": -0.97}], "cell_ang": [[4.177, 0.0, 0.0], [2.088, 3.617, 0.0], [-1.614, 1.48, 20.317]], "atoms_ang": ["P 2.144 3.649 1.354", "In 2.144 1.238 2.209", "P 2.158 1.246 4.764", "In 4.251 2.454 5.626", "P 4.111 2.374 8.179", "In 1.989 3.560 9.095", "P 2.593 1.497 11.290", "In 0.462 2.678 12.290", "P 0.536 2.721 14.853", "In 2.624 3.926 15.698", "P 2.623 3.926 18.261", "In 2.622 1.514 19.113"]}}, "perfect_crystal_r2SCAN": {"space_group": "F-43m (216)", "unstrained_cell_to_which_the_indices_refer": {"a_ang": 5.907, "b_ang": 5.907, "c_ang": 5.907, "alpha": 90.0, "beta": 90.0, "gamma": 90.0}, "bulk_modulus_at_fixed_shape_and_sites_GPa": 68, "unstrained_gap_eV": 1.03, "atoms": [{"element": "P", "neighbours_ang": "4 In at 2.558", "bader_charge_e": -0.98}, {"element": "In", "neighbours_ang": "4 P at 2.558", "bader_charge_e": 0.97}]}, "run_times": ["r²SCAN relaxation of the perfect crystal, in the DFT code (2 atoms): 7 s on 8 vCPUs (AMD EPYC).", "a search of paths of slip on the learned potential PET-MAD (8 atoms): 21 s on 16 vCPUs (AMD EPYC).", "r²SCAN single points of the perfect crystal, in the DFT code (12 atoms): 25 s on 8 vCPUs (AMD EPYC).", "r²SCAN relaxations and single points along a slip, in the DFT code, 3 runs (12 atoms): 52 to 1,873 s each on 16 vCPUs (AMD EPYC, Intel Xeon 6975P-C).", "HSE06 single points on r²SCAN's structures, in the DFT code (12 atoms): 251 s on 16 vCPUs (Intel Xeon).", "PBEsol search for the perfect crystal's volume, in the DFT code (2 atoms): 4 s on 8 vCPUs (AMD EPYC).", "PBEsol single points on r²SCAN's structures, in the DFT code (12 atoms): 92 s on 16 vCPUs (Intel Xeon).", "LDA search for the perfect crystal's volume, in the DFT code (2 atoms): 4 s on 8 vCPUs (AMD EPYC).", "LDA single points on r²SCAN's structures, in the DFT code (12 atoms): 166 s on 16 vCPUs (Intel Xeon)."]}